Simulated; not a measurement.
{"title": "Ordered monolayers of R–PO(OH)₂ (R = butyl) on bare Ru(0001)", "method": "Plane-wave PAW DFT in VASP 6.6.1, at 0 K with no vibrations. rev-vdW-DF2 relaxed the structures, and r²SCAN+rVV10, optB88-vdW and BEEF-vdW are single points on those. The three vdW-DFs use VASP's recommended PAW datasets at 500 eV, and r²SCAN+rVV10 harder ones at 600 eV. The single points have real-space projectors, a dipole correction and on a metal a finer mesh of k-points than the relaxations. Smearing is Gaussian, of 0.15 eV on a metal and otherwise 0.03, and energies are extrapolated to none. At each density, rigid molecules with extended chains were packed from random starts, the learned potential PET-MAD-S with D3 relaxed and varied the best of those, and DFT relaxed the lowest few. The free molecule is the lowest of up to four conformers, with its chain extended. A second search on the potential began from the lowest arrangements of the heads and their protons that it had found with ethyl tails.", "known_errors": "This kind of calculation missed our marks against measured monolayers, each of which was compared at its measured density, or else at the one with the lowest energy per molecule. For 33 layers the change of work function was off by 0.5 to 0.6 eV (69 to 87%, by the functional), mostly too negative, which is about as poor as guessing one value. Only 8 of those were measured from a clean face, and there rev-vdW-DF2 was off by 0.4 eV (56%). The tilts of 22 were off by 23° (109%), mostly too large. The thicknesses of 13 were off by 18%, and the densities of 18 by 19%, both mostly too small. The energies are unchecked. A second, harder search of 55 random layers found a packing over 0.1 eV lower for 3 of them, by up to 0.3 eV (16%). It moved their changes of work function, which depend strongly on the packing, by about 0.14 eV (12%) on average, and by up to 1.6 eV. Finer k-points moved 16 layers' energies by at most 0.02 eV (0.3% on average). The layer is a perfect crystal with at most three molecules in its cell, on a flat face. So small a cell can space the heads unevenly, which overstates a layer's crowding. A real layer has disordered chains, domains and pinholes, and may rebuild the face, as thiolates do on Cu, Ag and Au by binding adatoms. The search started from the stated form of the head, with acidic protons free to move, so another form may be lower. No barrier to forming the layer, or to its falling apart, was calculated. The energies leave out the entropy that a gas loses on binding, and any solvent, so they don't by themselves say which density forms. ", "face": {"name": "bare Ru(0001)", "made": "The slab was cut from the bulk crystal, with 4 atomic layers. The lowest 2 are held at the bulk's places. It keeps the lattice constants of r²SCAN+rVV10, and was relaxed again in each layer's own cell."}, "molecule": {"formula": "C₄H₁₁O₃P", "smiles": "OP(=O)(O)CCCC", "R": "butyl"}, "equation": "R–PO(OH)₂ → RPO₃H* + ½ H₂", "notation": "* marks what is on the face, and a negative energy is downhill from the clean face and the gas. A tilt is from the face's normal, and the thickness runs from the clean face's highest atom to each molecule's highest, both other than H, and is averaged over the cell's molecules. The change of work function is that of the vacuum level over the face, against that under the slab.", "layers": [{"molecules_per_nm²": 4.54, "area_per_molecule_Å²": 22.0, "molecules_in_the_cell": 2, "k_points": "5×9", "energy_of_the_equation_per_molecule_eV": {"rev-vdW-DF2": -2.35, "r²SCAN+rVV10": -2.69, "optB88-vdW": -2.55, "BEEF-vdW": -1.66}, "energy_per_area_in_rev-vdW-DF2_eV_per_nm²": -10.7, "change_of_work_function_eV": {"rev-vdW-DF2": -2.74, "r²SCAN+rVV10": -2.69, "optB88-vdW": -2.68, "BEEF-vdW": -2.51}, "work_function_of_the_clean_slab_eV": {"rev-vdW-DF2": 5.34, "r²SCAN+rVV10": 5.16, "optB88-vdW": 5.32, "BEEF-vdW": 5.23}, "tilt_of_each_tail_degrees": [40, 48], "thickness_Å": 7.1, "gauche_bonds_within_the_cell's_tails": 0, "each_molecule's_bonds_to_the_face_Å": ["O–Ru 2.19, O–Ru 2.22, O–Ru 2.33", "O–Ru 2.15, O–Ru 2.16, O–Ru 2.32"], "packings_relaxed_with_the_potential": 239, "DFT's_other_packings_above_it_eV_per_molecule": [0.05, 0.17]}, {"molecules_per_nm²": 3.97, "area_per_molecule_Å²": 25.2, "molecules_in_the_cell": 1, "k_points": "8×9", "energy_of_the_equation_per_molecule_eV": {"rev-vdW-DF2": -2.3, "r²SCAN+rVV10": -2.61, "optB88-vdW": -2.5, "BEEF-vdW": -1.71}, "energy_per_area_in_rev-vdW-DF2_eV_per_nm²": -9.1, "change_of_work_function_eV": {"rev-vdW-DF2": -2.55, "r²SCAN+rVV10": -2.53, "optB88-vdW": -2.49, "BEEF-vdW": -2.32}, "work_function_of_the_clean_slab_eV": {"rev-vdW-DF2": 5.35, "r²SCAN+rVV10": 5.17, "optB88-vdW": 5.32, "BEEF-vdW": 5.23}, "tilt_of_each_tail_degrees": [51], "thickness_Å": 6.7, "gauche_bonds_within_the_cell's_tails": 0, "each_molecule's_bonds_to_the_face_Å": ["O–Ru 2.17, O–Ru 2.19, O–Ru 2.40"], "packings_relaxed_with_the_potential": 220, "DFT's_other_packings_above_it_eV_per_molecule": [0.1, 0.14, 0.18]}, {"molecules_per_nm²": 3.17, "area_per_molecule_Å²": 31.5, "molecules_in_the_cell": 1, "k_points": "6×9", "energy_of_the_equation_per_molecule_eV": {"rev-vdW-DF2": -2.31, "r²SCAN+rVV10": -2.61, "optB88-vdW": -2.5, "BEEF-vdW": -1.69}, "energy_per_area_in_rev-vdW-DF2_eV_per_nm²": -7.3, "change_of_work_function_eV": {"rev-vdW-DF2": -2.14, "r²SCAN+rVV10": -2.13, "optB88-vdW": -2.09, "BEEF-vdW": -1.97}, "work_function_of_the_clean_slab_eV": {"rev-vdW-DF2": 5.38, "r²SCAN+rVV10": 5.17, "optB88-vdW": 5.32, "BEEF-vdW": 5.23}, "tilt_of_each_tail_degrees": [77], "thickness_Å": 5.4, "gauche_bonds_within_the_cell's_tails": 0, "each_molecule's_bonds_to_the_face_Å": ["O–Ru 2.16, O–Ru 2.19, O–Ru 2.39"], "packings_relaxed_with_the_potential": 238, "DFT's_other_packings_above_it_eV_per_molecule": [0.06, 0.13, 0.2]}], "between_the_densities": {"molecules_per_nm²_with_the_lowest_energy_per_molecule": {"rev-vdW-DF2": 4.54, "r²SCAN+rVV10": 4.54, "optB88-vdW": 4.54, "BEEF-vdW": 3.97}, "one_density_is_within_0.05_eV_of_the_lowest_in_every_method": false, "energy_of_each_added_molecule_eV": {"from 3.17 to 3.97 per nm²": {"rev-vdW-DF2": -2.3, "r²SCAN+rVV10": -2.6, "optB88-vdW": -2.5, "BEEF-vdW": -1.8}, "from 3.97 to 4.54 per nm²": {"rev-vdW-DF2": -2.7, "r²SCAN+rVV10": -3.2, "optB88-vdW": -2.9, "BEEF-vdW": -1.3}}, "note": "An added molecule's energy is a small difference between two layers, which magnifies their errors several times."}, "structure_of_one_layer": {"molecules_per_nm²": 4.54, "cell_Å": [[-9.44, 2.336, 0.0], [0.0, -4.671, 0.0], [0.0, 0.0, 36.0]], "atoms_Å": ["Ru -6.74 -0.78 1.00 held", "Ru -5.39 -1.56 3.13 held", "Ru -6.74 -0.78 5.28", "Ru -5.39 -1.56 7.35", "Ru -8.09 1.56 1.00 held", "Ru -6.74 0.78 3.13 held", "Ru -8.09 1.55 5.27", "Ru -6.76 0.77 7.33", "Ru -4.05 -0.78 1.00 held", "Ru -2.70 -1.56 3.13 held", "Ru -4.05 -0.78 5.28", "Ru -2.68 -1.56 7.31", "Ru -5.39 -3.11 1.00 held", "Ru -4.05 0.78 3.13 held", "Ru -5.40 -3.11 5.29", "Ru -4.04 0.78 7.33", "Ru -1.35 -0.78 1.00 held", "Ru 0.00 -1.56 3.13 held", "Ru -1.34 -0.78 5.27", "Ru 0.00 -1.56 7.29", "Ru -2.70 -3.11 1.00 held", "Ru -1.35 -3.89 3.13 held", "Ru -2.70 -3.12 5.28", "Ru -1.31 -3.90 7.33", "Ru 0.00 -3.11 1.00 held", "Ru -8.09 -1.56 3.13 held", "Ru 0.00 -3.12 5.27", "Ru -8.11 -1.57 7.33", "O -5.43 -1.44 9.54", "P -6.69 -0.78 10.05", "O -6.99 0.64 9.54", "O -7.97 -1.69 9.65", "C -6.70 -0.74 11.86", "C -5.53 0.03 12.49", "C -5.73 0.24 13.99", "C -4.59 1.01 14.67", "H -7.72 -2.68 9.73", "H -6.74 -1.78 12.23", "H -7.66 -0.27 12.15", "H -5.42 1.00 11.98", "H -4.59 -0.52 12.30", "H -5.86 -0.74 14.49", "H -6.67 0.79 14.15", "H -4.79 1.16 15.74", "H -3.63 0.47 14.57", "H -4.46 2.00 14.21", "O -10.70 -1.41 9.49", "P -11.93 -0.69 9.99", "O -12.16 0.73 9.46", "O -13.25 -1.57 9.64", "C -11.89 -0.54 11.79", "C -10.69 0.29 12.26", "C -10.81 0.70 13.73", "C -9.64 1.56 14.20", "H -13.04 -2.57 9.72", "H -11.88 -1.55 12.24", "H -12.84 -0.06 12.08", "H -10.60 1.20 11.63", "H -9.77 -0.29 12.09", "H -10.89 -0.20 14.36", "H -11.76 1.25 13.87", "H -9.78 1.92 15.23", "H -8.70 0.99 14.18", "H -9.51 2.44 13.54"]}, "run_times": ["rev-vdW-DF2 relaxation of a molecule in VASP, with the learned potential PET-MAD-S choosing the steps, 4 runs (19 atoms): 325 to 1,616 s each on 32 vCPUs (AMD EPYC).", "single points of a molecule in VASP, in rev-vdW-DF2, optB88-vdW, BEEF-vdW (19 atoms): 177 s on 32 vCPUs (Intel Xeon).", "single points of a molecule in VASP, in r²SCAN+rVV10 (19 atoms): 283 s on 32 vCPUs (AMD EPYC).", "rev-vdW-DF2 relaxation of a molecule in VASP, with the learned potential PET-MAD-S choosing the steps (2 atoms): 160 s on 8 vCPUs (AMD EPYC).", "single points of a molecule in VASP, in rev-vdW-DF2, optB88-vdW, BEEF-vdW (2 atoms): 206 s on 8 vCPUs (AMD EPYC).", "single points of a molecule in VASP, in r²SCAN+rVV10 (2 atoms): 183 s on 8 vCPUs (AMD EPYC).", "search over packings with the learned potential PET-MAD-S and D3, 6 runs (52 to 64 atoms): 262 to 567 s each on 32 vCPUs (AMD EPYC, Intel Xeon).", "rev-vdW-DF2 relaxation in VASP, with the learned potential PET-MAD-S choosing the steps, 3 runs (64 atoms): 6,888 to 13,449 s each on 32 vCPUs (AMD EPYC).", "rev-vdW-DF2 relaxation in VASP, with the learned potential PET-MAD-S choosing the steps, 16 runs (16 to 38 atoms): 568 to 4,619 s each on 16 vCPUs (AMD EPYC, Intel Xeon).", "single points in VASP, in rev-vdW-DF2, optB88-vdW, BEEF-vdW, 2 runs (64 atoms): 3,306 to 4,146 s each on 32 vCPUs (AMD EPYC, Intel Xeon).", "single points in VASP, in rev-vdW-DF2, optB88-vdW, BEEF-vdW, 8 runs (16 to 38 atoms): 2,338 to 7,314 s each on 16 vCPUs (AMD EPYC).", "single points in VASP, in r²SCAN+rVV10, 6 runs (16 to 64 atoms): 2,372 to 6,166 s each on 32 vCPUs (AMD EPYC, Intel Xeon).", "single points in VASP, in rev-vdW-DF2, with spin (64 atoms): 1,496 s on 32 vCPUs (AMD EPYC).", "search over packings with the learned potential PET-MAD-S and D3, 12 runs (28 to 38 atoms): 126 to 400 s each on 16 vCPUs (AMD EPYC, Intel Xeon).", "single points in VASP, in rev-vdW-DF2, with spin, 2 runs (34 to 38 atoms): 734 to 1,223 s each on 16 vCPUs (AMD EPYC, Intel Xeon)."]}